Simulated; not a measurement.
{"material": "Pn-3m SiC₂N₄(100) on Pmn2₁ AgCd₂GaS₄(100)", "family": "junctions of semiconductors and insulators", "design": {"substrate": "AgCd2GaS4", "film": "SiC2N4", "fit": 1}, "method": "One abrupt interface between two stoichiometric slabs in vacuum, at 0 K, with the film strained to the substrate. Indices are on the axes of each space group's standard setting. Each crystal was relaxed beforehand in r²SCAN+rVV10 in VASP. The learned potential PET-MAD ranked its faces and endings, and with D3 chose the arrangement, and but for magnetic metals and some other magnets set the film's thinning and inner displacements and each slab's far face, which DFT holds as they are. r²SCAN+rVV10 in our DFT code (PAW, 480 eV, dipole correction) relaxed up to 6 Å on each side of the interface, and the same atoms of each slab alone, for up to three pairs of endings. The values are those of the pair with the highest work of separation less the cost of its two cuts, which is the potential's less what the bare slabs gain in DFT. Band edges are those of the unstrained bulk crystals in HSE06, plus any spin–orbit shift from r²SCAN in VASP, lined up by the atoms' potentials in each slab's middle, and followed to the interface along any field there.", "check_against_measurements": {"summary": "The valence offsets were compared with published measurements on 103 pairs, whatever face was measured, and the conduction offsets on 40, many of them derived from measured gaps. They were 0.91 and 0.93 eV off (root mean square). Half of the valence offsets were within 0.38 eV, but 19 missed by over 1 eV, and the worst by 3.9 eV. Sorted afterwards, those with a face that is said to be made neutral by a partly filled plane, or with a warning of a field, did no better than predicting no change, and those with a gap of over 6 eV were about 1.2 eV off. The work and the dipole are unchecked. About a fifth of the library was added after this comparison: most of its magnets, ordered alloys and semimetals, every crystal of over 24 atoms, and those with Pr, Nd or a noble gas.", "properties": {"valence offset": {"bar": "missed, with a mean error in a change of 0.92 eV, against a bar of 0.35 and 1.76 for predicting no change", "least_change_taken_as_resolved": "0.95 eV"}, "conduction offset": {"bar": "missed, with a mean error in a change of 0.70 eV, against a bar of 0.35 and 1.42 for predicting no change", "least_change_taken_as_resolved": "0.95 eV"}}}, "warnings": ["Nothing tests how far the two crystals would react in time, or whether this interface could be grown. Other faces, endings or oxygen contents can give very different values."], "caution": "Some of these results are doubtful; see the notes after them.", "substrate": {"formula": "AgCd2GaS4", "space_group": "Pmn2_1", "lattice_lengths_A": [8.135, 6.902, 6.609], "face": "(100)", "cells_in_the_ending": 1, "outer_planes_before_relaxing": "AgGaS₂, Cd₂S₂ at 2.0 Å", "on_the_relaxed_bare_face": "each element's outermost atom lies at a depth of 0.0 Å for S, 0.7 Å for Ag, 0.7 Å for Ga and 2.1 Å for Cd", "hse06_gap_eV": 2.23, "r2scan_rvv10_gap_without_spin_orbit_coupling_eV": 1.56, "spin_orbit_coupling_included": true, "bare_ionisation_energy_eV": 6.6, "bare_electron_affinity_eV": 4.37}, "film": {"formula": "SiC2N4", "space_group": "Pn-3m", "lattice_lengths_A": [6.639, 6.639, 6.639], "face": "(100)", "cells_in_the_ending": 1, "outer_planes_before_relaxing": "N, C at 0.7 Å, N at 1.4 Å, Si at 2.4 Å (the cut goes through a plane of N₂, and leaves it partly filled, with N)", "on_the_relaxed_bare_face": "each element's outermost atom lies at a depth of 0.0 Å for N, 0.1 Å for C and 1.0 Å for Si", "note": "The lattice lengths are the unstrained crystal's, and the bare levels the strained film's.", "hse06_gap_eV": 5.56, "r2scan_rvv10_gap_without_spin_orbit_coupling_eV": 4.79, "spin_orbit_coupling_included": false, "bare_ionisation_energy_eV": 9.04, "bare_electron_affinity_eV": 3.47}, "fit": "1 cell of SiC₂N₄(100) on 1 of AgCd₂GaS₄(100), with [001] along [001], in 45.6 Å² and 90 atoms; the film is strained by +4.0% and −0.5% in the plane and −4.0% along its normal", "values": {"valence_offset_eV": -1.01, "conduction_offset_eV": 2.33, "work_of_separation_J_per_m2": 1.23, "shortest_distance_across_A": 1.89, "interface_dipole_eV": 1.43, "alignment": "straddling (type I), with the lower conduction edge in AgCd₂GaS₄ and the higher valence edge in AgCd₂GaS₄"}, "standard_errors": {}, "definitions": {"valence_offset_eV": "The film's valence edge less the substrate's.", "conduction_offset_eV": "The film's conduction edge less the substrate's.", "work_of_separation_J_per_m2": "The energy to part the interface into two relaxed slabs, with the film still strained.", "shortest_distance_across_A": "The shortest distance between an atom of the substrate and one of the film.", "interface_dipole_eV": "How far joining raises the film's levels against the substrate's, from where a common vacuum level puts them."}, "search": ["the learned potential PET-MAD, with D3's dispersion, relaxed 64 placings of 2 pairs of endings, and has a work of separation of 1.27 J/m² for this one", "AgCd₂GaS₄ ends, before relaxing and in one cell of its face, in AgGaS₂, Cd₂S₂ at 2.0 Å", "SiC₂N₄ ends, before relaxing and in one cell of its face, in N, C at 0.7 Å, N at 1.4 Å, Si at 2.4 Å (the cut goes through a plane of N₂, and leaves it partly filled, with N)"], "other_endings": ["in the same DFT with AgCd₂GaS₄ ending in Cd₂S₂, AgGaS₂ at 2.2 Å, which ranks 0.29 J/m² behind: valence offset −0.92 eV, conduction offset +2.42 eV, dipole +1.55 eV and work of separation 0.94 J/m², with a bare ionisation energy of 6.56 eV for AgCd₂GaS₄ and Si–S nearest across (its joined cell's furthest atom, of N, moved 2.72 Å; less sure, for a rearranged joined cell and a rearranged bare slab)"], "bonding": "shortest distance across 1.89 Å (N–Ga, the film's atom first); contacts within 1.17 times their covalent radii and 0.7 Å of both atoms' shortest: N–Ga 2.2 per nm² at 1.89 Å, Si–S 2.2 per nm² at 2.18 Å", "structure": {"cell_A": [[6.609, 0.0, 0.0], [0.0, 6.902, 0.0], [0.0, 0.0, 53.76]], "symbols": "S Cd Cd S Ag Ga S S S Cd Cd S Ag Ga S S S Cd Cd S Ag Ga S S S Cd Cd S Ag Ga S S S Cd Cd S Ag Ga S S S Cd Cd S Ag Ga S S N C N Si N N C C N N Si N N C C N N Si N N C C N N Si N N C C N N Si N N C C N N Si N C N", "substrate_atoms": 48, "positions_from_the_learned_potential_A": [[2.68, 4.9, 6.52], [3.54, 2.83, 7.45], [0.46, 4.5, 7.37], [5.94, 2.27, 7.08], [3.23, 5.63, 8.86], [0.04, 1.25, 8.96], [5.84, 6.01, 8.97], [2.34, 1.21, 8.96], [5.89, 2.26, 10.87], [0.03, 4.69, 10.98], [3.35, 2.22, 11.04], [2.58, 4.65, 11.13], [0.01, 1.11, 13.04], [3.32, 5.69, 13.04], [2.54, 0.93, 13.04], [5.59, 5.68, 13.04], [2.57, 4.67, 14.93], [3.33, 2.24, 15.05], [0.03, 4.66, 15.09], [5.87, 2.24, 15.21], [3.31, 5.79, 17.1], [0.01, 1.21, 17.1], [5.85, 5.97, 17.1], [2.29, 1.23, 17.1], [5.87, 2.24, 19.0], [0.03, 4.66, 19.11], [3.33, 2.24, 19.16], [2.57, 4.67, 19.27], [0.01, 1.11, 21.17], [3.32, 5.69, 21.17], [2.54, 0.93, 21.17], [5.59, 5.68, 21.17], [2.57, 4.67, 23.07], [3.33, 2.24, 23.18], [0.03, 4.66, 23.23], [5.87, 2.24, 23.34], [3.43, 5.93, 25.06], [0.0, 1.22, 25.25], [5.92, 5.95, 25.28], [2.29, 1.28, 25.25], [5.89, 2.25, 27.15], [0.01, 4.73, 27.44], [3.36, 2.34, 27.28], [2.54, 4.71, 27.13], [6.48, 0.65, 28.99], [3.34, 5.58, 29.05], [2.5, 0.85, 29.22], [5.49, 5.39, 29.56], [4.89, 1.66, 47.24], [4.66, 0.55, 46.95], [4.36, 6.22, 46.61], [5.35, 5.38, 45.65], [5.01, 3.95, 44.95], [0.27, 5.87, 45.26], [4.38, 2.98, 44.59], [1.24, 6.28, 44.67], [3.83, 2.01, 44.16], [2.23, 6.64, 44.1], [3.02, 0.91, 43.16], [4.22, 0.1, 42.3], [1.85, 1.75, 42.3], [4.7, 6.09, 41.64], [1.38, 2.65, 41.65], [5.18, 5.19, 40.99], [0.91, 3.53, 40.97], [6.35, 4.37, 40.05], [5.53, 3.19, 39.14], [0.55, 5.57, 39.15], [4.69, 2.65, 38.45], [1.39, 6.08, 38.44], [3.85, 2.12, 37.76], [2.23, 6.63, 37.76], [3.04, 0.92, 36.85], [4.22, 0.1, 35.92], [1.85, 1.75, 35.93], [4.7, 6.09, 35.27], [1.38, 2.65, 35.28], [5.18, 5.19, 34.62], [0.91, 3.53, 34.6], [6.45, 4.51, 33.74], [5.72, 3.56, 32.54], [0.76, 5.76, 33.05], [5.19, 2.67, 31.95], [1.69, 6.4, 32.67], [4.69, 1.77, 31.28], [2.67, 0.13, 32.33], [3.03, 1.39, 31.26], [2.03, 2.72, 31.59], [2.16, 3.75, 30.93], [2.2, 4.78, 30.32]], "relaxed_positions_A": [[2.68, 4.9, 6.52], [3.54, 2.83, 7.45], [0.46, 4.5, 7.37], [5.94, 2.27, 7.08], [3.23, 5.63, 8.86], [0.04, 1.25, 8.96], [5.84, 6.01, 8.97], [2.34, 1.21, 8.96], [5.89, 2.26, 10.87], [0.03, 4.69, 10.98], [3.35, 2.22, 11.04], [2.58, 4.65, 11.13], [0.01, 1.11, 13.04], [3.32, 5.69, 13.04], [2.54, 0.93, 13.04], [5.59, 5.68, 13.04], [2.57, 4.67, 14.93], [3.33, 2.24, 15.05], [0.03, 4.66, 15.09], [5.87, 2.24, 15.21], [3.31, 5.79, 17.1], [0.01, 1.21, 17.1], [5.85, 5.97, 17.1], [2.29, 1.23, 17.1], [5.87, 2.24, 19.0], [0.03, 4.66, 19.11], [3.33, 2.24, 19.16], [2.57, 4.67, 19.27], [0.01, 1.11, 21.17], [3.32, 5.69, 21.17], [2.54, 0.93, 21.17], [5.59, 5.68, 21.17], [2.57, 4.67, 23.07], [3.33, 2.24, 23.18], [0.03, 4.66, 23.23], [5.87, 2.24, 23.34], [3.43, 5.94, 25.07], [0.01, 1.23, 25.25], [5.92, 5.96, 25.28], [2.29, 1.28, 25.26], [5.89, 2.25, 27.16], [-0.01, 4.73, 27.45], [3.37, 2.37, 27.27], [2.53, 4.73, 27.13], [6.45, 0.65, 29.01], [3.31, 5.6, 29.06], [2.47, 0.88, 29.22], [5.46, 5.38, 29.58], [4.9, 1.59, 47.24], [4.68, 0.48, 46.95], [4.38, 6.15, 46.61], [5.37, 5.31, 45.65], [5.02, 3.88, 44.95], [0.28, 5.8, 45.25], [4.39, 2.91, 44.58], [1.25, 6.21, 44.66], [3.84, 1.94, 44.16], [2.24, 6.57, 44.1], [3.04, 0.84, 43.16], [4.23, 0.02, 42.29], [1.86, 1.68, 42.3], [4.71, 6.02, 41.64], [1.4, 2.58, 41.65], [5.2, 5.12, 40.99], [0.93, 3.46, 40.97], [6.36, 4.3, 40.05], [5.54, 3.12, 39.13], [0.56, 5.5, 39.14], [4.7, 2.58, 38.45], [1.41, 6.01, 38.44], [3.87, 2.05, 37.76], [2.24, 6.56, 37.76], [3.05, 0.85, 36.84], [4.23, 0.02, 35.92], [1.86, 1.68, 35.92], [4.71, 6.02, 35.27], [1.4, 2.58, 35.27], [5.2, 5.12, 34.62], [0.93, 3.46, 34.59], [6.48, 4.46, 33.73], [5.77, 3.55, 32.5], [0.79, 5.72, 33.1], [5.23, 2.65, 31.93], [1.7, 6.38, 32.68], [4.71, 1.74, 31.29], [2.65, 0.15, 32.31], [3.02, 1.41, 31.26], [2.12, 2.78, 31.66], [2.16, 3.79, 30.95], [2.13, 4.79, 30.29]], "largest_force_eV_per_A": 0.064}, "notes_on_the_results": {"warnings": ["In the slab of SiC₂N₄, the elements' potentials have shifted from the bulk's by amounts that differ by 0.29 eV, and their mean places its edges.", "SiC₂N₄'s bare levels, and so the dipole, are those of its partly filled plane, and may be far from a real surface's. So may the line-up, where the crystals hardly bond.", "The joined cell has rearranged, moving an atom of N in SiC₂N₄ by 2.7 Å, and another search could end elsewhere.", "Alone, the slab of SiC₂N₄ has rearranged, moving an atom of N by 2.6 Å. Its bare levels are that slab's, and the work is measured against it."]}, "run_times": ["structure search with the learned potential PET-MAD and D3 (90 atoms): 371 s on 16 vCPUs (AMD EPYC).", "r²SCAN+rVV10 potentials and edges of a bulk crystal in our DFT code, 2 runs (14 to 16 atoms): 5 to 10 s each on 16 vCPUs (AMD EPYC).", "HSE06 band edges of a bulk crystal in our DFT code, 2 runs (14 to 16 atoms): 7 to 14 s each on 16 vCPUs (AMD EPYC).", "r²SCAN+rVV10 relaxation of a slab in our DFT code, 5 runs (42 to 90 atoms): 33 to 286 s each on 16 vCPUs (AMD EPYC, Intel Xeon).", "r²SCAN+rVV10 single point of a slab in our DFT code, 5 runs (42 to 90 atoms): 13 to 108 s each on 16 vCPUs (AMD EPYC, Intel Xeon)."]}